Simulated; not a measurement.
{"material": "amorphous As₃₆Ge₁₆Se₃₇.₄Te₁₀.₆", "family": "chalcogenide glasses", "design": {"Ge": 16, "As": 36, "Sb": 0, "Si": 0, "Ga": 0, "chalcogens": {"Se": 78, "Te": 22}}, "nominal_atomic_percent": {"As": 36, "Ge": 16, "Se": 37.44, "Te": 10.56}, "method": "One small cell of this glass, which a learned potential quenched from the melt. r²SCAN-D3 in the DFT code relaxed the atoms without spin, in a cell whose volume the potential had set, and HSE06 was run on the result. A gap lies between a cell's highest filled and lowest empty levels at Γ. The gap without tail states leaves about four orbitals per hundred atoms out of each band. The formation energy is from the elements' crystals, with no correction. The quench is many orders of magnitude faster than any real melt's, and the glass has no hydrogen or pores, so a deposited film may be denser or lighter. This composition may crystallise or unmix when it is really melted. In tests r²SCAN-D3 lowered the potential's resting cells by 20 to 75 meV/atom, so the potential's structures are approximate.", "check_against_measurements": "None of these values has been checked against measurements.", "atoms_in_the_cell": {"As": 30, "Ge": 13, "Se": 31, "Te": 9}, "shows_crystalline_order": false, "formation_energy_ev_per_atom": -0.025, "r2scan_gap_ev": 0.578, "r2scan_gap_without_tail_states_ev": 1.409, "hse06_gap_ev": 0.93, "hse06_gap_without_tail_states_ev": 1.825, "relaxation": {"converged": true, "steps": 17, "energy_change_ev": -2.035, "largest_force_left_ev_per_angstrom": 0.053}, "structure_from_the_learned_potential": {"cubic_cell_side_angstrom": 13.622, "positions_angstrom": {"As": [[7.05, 3.933, 3.512], [1.189, 10.633, 7.274], [11.239, 7.767, 11.265], [9.692, 11.26, 10.53], [7.534, 5.835, 12.46], [2.581, 2.741, 7.468], [7.703, 3.354, 12.436], [13.29, 7.67, 12.791], [8.167, 7.778, 4.436], [11.407, 2.95, 3.398], [5.254, 12.826, 1.715], [7.079, 2.666, 9.085], [9.41, 5.194, 6.845], [5.672, 10.455, 4.687], [9.663, 2.281, 5.094], [7.007, 9.467, 8.753], [9.535, 3.413, 0.503], [3.584, 7.68, 8.939], [2.544, 2.849, 4.959], [6.102, 2.315, 0.468], [4.357, 1.323, 4.206], [3.93, 11.196, 3.016], [10.73, 3.949, 10.44], [1.481, 7.346, 1.241], [8.819, 9.996, 5.533], [5.798, 1.003, 6.196], [1.39, 0.932, 1.685], [4.335, 4.513, 7.331], [6.43, 3.304, 6.773], [13.248, 1.785, 0.137]], "Ge": [[11.546, 8.786, 3.301], [12.024, 0.875, 10.415], [11.885, 5.974, 9.697], [1.219, 9.187, 11.467], [3.322, 13.487, 0.223], [8.712, 4.51, 9.135], [5.648, 11.519, 11.984], [13.409, 5.714, 4.245], [12.498, 9.618, 0.448], [11.671, 13.488, 0.053], [11.651, 0.494, 3.313], [1.276, 7.147, 8.205], [8.007, 12.791, 9.583]], "Se": [[11.182, 10.307, 5.068], [0.724, 5.263, 2.066], [0.086, 12.966, 2.925], [5.288, 4.065, 1.842], [10.33, 9.349, 1.341], [0.543, 5.273, 9.418], [10.14, 13.13, 1.796], [8.685, 4.978, 2.095], [7.583, 6.751, 6.553], [3.267, 11.854, 12.069], [12.9, 11.594, 12.82], [10.235, 0.786, 11.977], [7.753, 11.423, 3.907], [0.262, 9.213, 2.482], [6.552, 9.476, 11.133], [7.891, 1.664, 3.536], [7.519, 6.339, 10.09], [11.877, 2.607, 8.788], [5.899, 8.263, 3.745], [6.366, 11.041, 0.579], [6.601, 11.727, 8.016], [3.874, 4.854, 4.994], [11.165, 6.69, 7.541], [0.495, 1.23, 11.575], [9.451, 9.57, 8.868], [10.747, 0.158, 5.481], [12.901, 3.565, 5.199], [11.194, 6.528, 3.855], [3.08, 7.602, 11.273], [8.739, 1.079, 8.37], [6.657, 13.576, 11.365]], "Te": [[2.983, 12.801, 4.844], [1.167, 7.46, 5.607], [13.372, 9.159, 9.058], [10.182, 5.943, 12.988], [0.844, 13.037, 8.251], [11.727, 12.31, 9.052], [3.924, 2.126, 12.654], [3.537, 10.242, 8.363], [4.001, 0.657, 8.105]]}}, "structure_relaxed_by_dft": {"cubic_cell_side_angstrom": 13.622, "positions_angstrom": {"As": [[6.827, 4.084, 3.792], [1.127, 10.722, 6.913], [11.316, 7.7, 11.134], [9.649, 11.288, 10.804], [7.707, 5.817, 12.782], [2.419, 2.2, 7.99], [7.715, 3.344, 12.777], [13.396, 8.067, 12.284], [8.481, 7.824, 4.82], [11.639, 3.072, 3.098], [5.319, 13.037, 2.119], [7.132, 2.598, 9.357], [8.95, 5.339, 6.922], [5.933, 10.14, 4.486], [9.862, 2.574, 4.879], [6.893, 9.293, 9.243], [9.384, 3.482, 0.972], [3.485, 7.703, 8.564], [2.28, 2.08, 5.506], [6.043, 2.269, 0.616], [4.326, 1.002, 4.765], [4.18, 11.032, 2.978], [10.905, 3.945, 10.303], [1.248, 7.48, 0.813], [9.128, 10.177, 5.69], [5.78, 0.752, 6.709], [1.462, 1.032, 1.66], [4.051, 4.104, 7.796], [6.204, 3.128, 7.11], [13.496, 1.829, 13.458]], "Ge": [[11.621, 8.91, 2.963], [12.004, 0.771, 10.13], [11.859, 6.013, 9.387], [1.448, 9.623, 10.748], [3.382, 13.527, 0.522], [8.706, 4.481, 9.278], [5.657, 11.628, 12.359], [13.539, 5.872, 3.931], [12.415, 9.81, 0.026], [11.791, 0.057, 13.511], [11.858, 0.605, 3.272], [1.173, 7.309, 7.717], [7.917, 12.666, 9.756]], "Se": [[11.401, 10.37, 4.805], [0.968, 5.34, 1.852], [0.244, 12.991, 2.947], [5.054, 3.756, 2.203], [10.309, 9.512, 1.063], [0.411, 5.276, 8.643], [10.301, 13.358, 1.677], [8.491, 5.182, 2.436], [7.273, 7.114, 6.801], [3.266, 11.683, 12.628], [13.043, 11.805, 12.637], [10.315, 0.867, 11.831], [7.842, 11.588, 4.231], [0.266, 9.367, 2.095], [6.403, 9.528, 11.631], [7.837, 1.871, 3.738], [7.44, 6.17, 10.424], [11.829, 2.534, 8.526], [6.84, 8.289, 3.203], [6.742, 11.614, 0.83], [6.671, 11.416, 8.161], [3.219, 4.328, 5.546], [10.909, 6.669, 7.275], [0.54, 1.074, 11.244], [9.332, 9.357, 9.389], [10.762, 0.383, 5.364], [13.053, 3.789, 4.945], [11.347, 6.64, 3.449], [2.696, 7.503, 10.807], [8.728, 0.959, 8.593], [6.398, 13.614, 11.319]], "Te": [[3.258, 12.268, 5.088], [1.405, 7.6, 5.109], [13.218, 9.238, 8.562], [10.332, 5.564, 13.101], [0.3, 13.1, 7.251], [11.464, 12.143, 8.962], [3.85, 2.135, 12.835], [3.341, 10.348, 8.464], [4.001, 0.309, 8.571]]}}, "run_times": ["a learned potential's quench at 0.5 K/ps in LAMMPS, 4 melts to a run, 4 runs (399 to 401 atoms): 7,173 to 7,351 s each on 4 vCPUs (AMD EPYC).", "a learned potential's quench of 6 small cells in LAMMPS (78 atoms): 299 s on 4 vCPUs (AMD EPYC).", "r²SCAN-D3 relaxation, 6 runs (78 to 83 atoms): 149 to 343 s each on 16 vCPUs (AMD EPYC).", "r²SCAN-D3 single point, 6 runs (78 to 83 atoms): 12 to 21 s each on 16 vCPUs (AMD EPYC).", "HSE06 single point, 6 runs (78 to 83 atoms): 41 to 81 s each on 16 vCPUs (AMD EPYC, Intel Xeon)."]}